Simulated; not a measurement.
{"formula": "SrSc2Pt9", "space_group": "R-3m", "property": "plasma frequency and Fermi velocity", "method": {"name": "r²SCAN", "program": "The DFT code and BoltzTraP2 26.3.1", "known_error": "In our tests on 28 metals, its plasma frequencies missed the measured ones by 13% in the median and were mostly too high, most of all in the magnets Fe and FeSn, at 1.7 and 2.6 times the measured."}, "notes": ["BoltzTraP2 interpolated the bands from 728 irreducible k-points. The sums over the Fermi surface are at 300 K, without spin–orbit coupling. The plasma frequency is Drude's, unscreened. All electrons are taken to have one mean free path λ, which isn't calculated. Correlations that make electrons heavier are left out."], "structure": {"cell": {"a": 5.357, "c": 26.027}, "sites": [["Sr", "3a", 0, 0, 0], ["Sc", "6c", 0, 0, 0.1427], ["Pt", "3b", 0, 0, 0.5], ["Pt", "6c", 0, 0, 0.3327], ["Pt", "18h", 0.1636, 0.8364, 0.2461]], "relaxed_in": "r²SCAN", "starting_structure": "a guess, made by putting other elements into a known structure and scaling its cell"}, "values": {"plasma_frequency_eV": 3.57, "rms_fermi_velocity_1e5_m_per_s": 3.26, "resistivity_times_mean_free_path_1e-16_ohm_m2": 13.6, "lowest_plasma_frequency_eV": 2.54, "highest_plasma_frequency_eV": 3.99, "resistivity_times_mean_free_path_along_best_axis_1e-16_ohm_m2": 11.3, "resistivity_times_mean_free_path_along_worst_axis_1e-16_ohm_m2": 23.3}, "ground_state": {"method": "r²SCAN", "program": "dft", "energy_above_hull_meV_per_atom": 183, "magnetic_order": "none"}, "notes_on_the_results": {"notes": ["The plasma frequency is 3.99 eV in the ab plane and 2.54 along c, with a root mean square of 3.57. On their own k-mesh, these sums have 0.83 states per eV and atom at the Fermi level.", "The resistivity times λ is 11.3 × 10⁻¹⁶ Ω m² in the ab plane and 23.3 along c, with a harmonic mean of 13.6."]}, "run_times": {"this_property": ["r²SCAN single point with band energies (12 atoms, 242 k-points, bands at 48 k-points): 22 s on 4 vCPUs (AMD EPYC).", "r²SCAN single point with band energies, 6 runs (12 atoms, 242 k-points): from 9 s (bands at 132 k-points) to 28 s (bands at 728 k-points) on 16 vCPUs (AMD EPYC), summing to 1.8 min.", "BoltzTraP2, band interpolation and Boltzmann transport, 4 runs (12 atoms, 8 bands): from 3 s (48 irreducible k-points) to 6 s (728 irreducible k-points) on 4 vCPUs (Intel Xeon), summing to 16 s.", "Together these used 31 vCPU-minutes."]}}